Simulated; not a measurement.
{"series": "Adsorption of the hydrides of Si, P, S and Cl on hydroxylated monoclinic HfO₂(-111), with 2.3 terminal OH and 2.3 bridging OH per nm²", "what_changes": "the element", "about": "These values are gathered from the members' own records, and the series may have further members that aren't given here. A pair of members is compared in the methods that have both. The methods disagree on it if two put it in opposite orders, each by more than any stated margin, and it's otherwise too close to tell if one is within that margin. Signs are counted likewise. A percentage is null where the mean size is within the margin. Agreement between methods doesn't show that they're right.", "quantities": [{"quantity": "adsorption energy, in eV", "methods_and_checks": ["Plane-wave PAW DFT, with one adsorbate in a periodic slab's cell. A learned potential proposed the poses, r²SCAN+rVV10 relaxed the best, and the other functionals took its lowest structure, which they relaxed again on metals and left as it was elsewhere, so another form may be lower in them. Each value is for the lowest structure found in which the adsorbate stays whole, counted from the clean slab and the free adsorbate, and is negative for binding. A member that reacted in every start, or in effect in its lowest structure, is missing. Reactions weren't searched for and no barrier was calculated, so a member with no remark on a lower product may be only metastable too. Members can also differ in their cell, as each one's coverage shows, and unlike surfaces in their slab's thickness and in how fully they're ended."], "members": [{"member": "SiH4", "note": "0.8 per nm²; Si bonded to the surface's O at 1.71 Å; its class is unchecked against measurements", "r²SCAN+rVV10": -0.57, "rev-vdW-DF2": -0.28, "RPBE-D3": -0.11, "HSE06-D3": -0.71, "ωB97M-V": -0.48}, {"member": "PH3", "note": "0.8 per nm²; P bonded to the surface's Hf at 2.88 Å; its class is unchecked against measurements", "r²SCAN+rVV10": -0.78, "rev-vdW-DF2": -0.67, "RPBE-D3": -0.66, "HSE06-D3": -0.87, "ωB97M-V": -0.8}, {"member": "H2S", "note": "0.8 per nm²; S bonded to the surface's Hf at 2.82 Å, hydrogen-bonded; its class is unchecked against measurements", "r²SCAN+rVV10": -0.95, "rev-vdW-DF2": -0.83, "RPBE-D3": -0.8, "HSE06-D3": -0.99, "ωB97M-V": -0.89}, {"member": "HCl", "note": "0.8 per nm²; Cl bonded to the surface's Hf at 3.02 Å, hydrogen-bonded; the search also met a lower product of a reaction, at -1.68 eV in r²SCAN+rVV10; its class is unchecked against measurements", "r²SCAN+rVV10": -0.61, "rev-vdW-DF2": -0.51, "RPBE-D3": -0.47, "HSE06-D3": -0.6, "ωB97M-V": -0.59}], "agreement": {"margin": 0.05, "all methods": {"on_each_member's_sign": {"agree": 4, "disagree": 0}, "on_each_pair's_order": {"agree": 5, "disagree": 1}}, "rev-vdW-DF2 against r²SCAN+rVV10": {"on_each_member's_sign": {"agree": 4, "disagree": 0}, "on_each_pair's_order": {"agree": 5, "disagree": 0, "too_close_to_tell": 1}, "mean_difference": 0.155, "mean_absolute_difference_as_percent_of_the_mean_size": 21.3, "mean_absolute_difference_in_changes_between_members_as_percent_of_their_mean_size": 44.3}, "RPBE-D3 against r²SCAN+rVV10": {"on_each_member's_sign": {"agree": 4, "disagree": 0}, "on_each_pair's_order": {"agree": 5, "disagree": 0, "too_close_to_tell": 1}, "mean_difference": 0.217, "mean_absolute_difference_as_percent_of_the_mean_size": 29.9, "mean_absolute_difference_in_changes_between_members_as_percent_of_their_mean_size": 78.6}, "HSE06-D3 against r²SCAN+rVV10": {"on_each_member's_sign": {"agree": 4, "disagree": 0}, "on_each_pair's_order": {"agree": 5, "disagree": 0, "too_close_to_tell": 1}, "mean_difference": -0.065, "mean_absolute_difference_as_percent_of_the_mean_size": 9.6, "mean_absolute_difference_in_changes_between_members_as_percent_of_their_mean_size": 38.2}, "ωB97M-V against r²SCAN+rVV10": {"on_each_member's_sign": {"agree": 4, "disagree": 0}, "on_each_pair's_order": {"agree": 5, "disagree": 0, "too_close_to_tell": 1}, "mean_difference": 0.0375, "mean_absolute_difference_as_percent_of_the_mean_size": 6.5, "mean_absolute_difference_in_changes_between_members_as_percent_of_their_mean_size": 28.2}}}]}